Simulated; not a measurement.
{"material": "amorphous Si₈₅Mg₁₀Y₅ oxynitride with 30% N", "family": "silicate, aluminate and oxynitride glasses", "design": {"Al": 0, "Mg": 10, "Sr": 0, "La": 0, "Y": 5, "Sc": 0, "Ta": 0, "Ti": 0, "nitrogen": 30}, "nominal_atomic_percent": {"Si": 32.31, "Mg": 3.8, "Y": 1.9, "O": 43.39, "N": 18.59}, "method": "One small cell of this glass, which a learned potential quenched from the melt. r²SCAN in the DFT code relaxed the atoms without spin, in a cell whose volume the potential had set, and HSE06 was run on the result. A gap lies between a cell's highest filled and lowest empty levels at Γ, so tail and defect states count. The formation energy is from the elements' crystals and O₂ and N₂ molecules, with no correction. The quench is many orders of magnitude faster than any real melt's, and the glass has no hydrogen or pores, so a deposited film may be denser or lighter. This composition may crystallise, unmix or lose nitrogen when it is really melted.", "check_against_measurements": "None of these values has been checked against measurements.", "atoms_in_the_cell": {"Mg": 3, "N": 14, "O": 35, "Si": 25, "Y": 2}, "shows_crystalline_order": false, "formation_energy_ev_per_atom": -2.365, "r2scan_gap_ev": 3.695, "hse06_gap_ev": 4.634, "relaxation": {"converged": true, "steps": 6, "energy_change_ev": -0.098, "largest_force_left_ev_per_angstrom": 0.049}, "structure_from_the_learned_potential": {"cubic_cell_side_angstrom": 10.085, "positions_angstrom": {"Mg": [[7.367, 8.823, 1.543], [7.731, 5.617, 9.824], [4.803, 5.081, 8.055]], "N": [[1.331, 9.993, 7.824], [7.563, 2.043, 9.639], [0.767, 0.812, 0.737], [2.455, 7.783, 2.249], [3.428, 7.264, 4.475], [3.615, 10.023, 3.711], [9.743, 3.786, 4.603], [7.767, 0.1, 7.444], [9.331, 5.062, 8.732], [5.385, 8.341, 2.314], [8.16, 5.619, 6.018], [5.112, 2.309, 4.628], [3.42, 0.911, 6.318], [8.289, 8.438, 5.303]], "O": [[2.064, 8.841, 9.932], [5.971, 7.206, 5.668], [9.528, 8.897, 9.367], [7.017, 9.514, 9.662], [3.02, 2.105, 8.834], [3.866, 6.523, 7.021], [4.052, 7.205, 0.07], [4.733, 4.959, 5.045], [6.025, 10.076, 5.287], [0.708, 7.425, 4.33], [1.404, 6.332, 0.06], [6.858, 4.176, 0.892], [4.307, 3.343, 6.987], [2.049, 4.538, 8.465], [6.739, 4.925, 8.188], [9.139, 8.787, 2.702], [8.619, 6.26, 3.545], [7.669, 7.545, 7.821], [4.932, 5.694, 1.842], [1.248, 9.869, 5.176], [8.371, 3.148, 6.852], [8.499, 1.205, 5.095], [7.124, 4.047, 3.903], [9.292, 3.126, 1.369], [0.962, 6.726, 7.518], [7.128, 1.959, 2.381], [6.82, 7.076, 0.563], [1.171, 2.371, 2.924], [2.552, 3.448, 4.897], [1.806, 3.401, 0.724], [0.703, 2.103, 6.284], [1.651, 5.185, 3.271], [4.262, 4.137, 9.886], [5.377, 1.157, 8.235], [4.935, 3.209, 2.288]], "Si": [[2.478, 7.466, 0.527], [4.545, 0.687, 4.913], [8.22, 4.659, 7.494], [0.815, 5.663, 8.705], [7.506, 7.172, 6.212], [6.897, 0.901, 8.748], [5.313, 7.137, 1.16], [8.405, 4.909, 4.469], [8.134, 8.927, 8.545], [3.968, 8.478, 3.176], [9.321, 2.499, 5.717], [2.017, 6.742, 3.552], [5.223, 4.288, 1.16], [4.055, 1.804, 7.628], [0.66, 2.382, 1.285], [9.168, 7.766, 3.96], [7.617, 10.037, 5.734], [0.86, 9.844, 9.44], [6.147, 2.845, 3.37], [4.113, 3.506, 5.326], [1.615, 0.766, 6.433], [1.257, 3.719, 3.938], [4.534, 6.492, 5.54], [2.713, 3.532, 9.513], [7.749, 2.695, 0.999]], "Y": [[2.094, 8.103, 6.591], [1.302, 10.004, 2.94]]}}, "structure_relaxed_by_dft": {"cubic_cell_side_angstrom": 10.085, "positions_angstrom": {"Mg": [[7.364, 8.829, 1.516], [7.746, 5.575, 9.851], [4.806, 5.099, 8.068]], "N": [[1.304, 10.007, 7.821], [7.593, 2.017, 9.644], [0.736, 0.804, 0.743], [2.488, 7.792, 2.243], [3.453, 7.272, 4.464], [3.633, 10.017, 3.704], [9.729, 3.786, 4.599], [7.782, 0.105, 7.433], [9.339, 5.04, 8.73], [5.407, 8.332, 2.293], [8.177, 5.615, 6.029], [5.118, 2.309, 4.637], [3.411, 0.937, 6.309], [8.286, 8.44, 5.288]], "O": [[2.056, 8.827, 9.928], [5.98, 7.183, 5.675], [9.521, 8.894, 9.364], [7.022, 9.498, 9.639], [3.028, 2.097, 8.844], [3.862, 6.537, 7.021], [4.047, 7.188, 0.067], [4.716, 4.956, 5.063], [6.02, 10.072, 5.293], [0.73, 7.474, 4.31], [1.41, 6.312, 0.073], [6.85, 4.152, 0.918], [4.297, 3.35, 7.0], [2.067, 4.55, 8.451], [6.743, 4.914, 8.209], [9.142, 8.785, 2.688], [8.638, 6.263, 3.547], [7.704, 7.531, 7.809], [4.956, 5.69, 1.841], [1.23, 9.925, 5.166], [8.347, 3.147, 6.849], [8.488, 1.216, 5.075], [7.107, 4.077, 3.902], [9.282, 3.129, 1.373], [0.955, 6.749, 7.542], [7.121, 1.957, 2.395], [6.818, 7.059, 0.529], [1.183, 2.396, 2.908], [2.538, 3.449, 4.898], [1.766, 3.402, 0.692], [0.679, 2.121, 6.313], [1.642, 5.202, 3.288], [4.256, 4.14, 9.9], [5.39, 1.154, 8.213], [4.911, 3.201, 2.304]], "Si": [[2.478, 7.457, 0.518], [4.538, 0.69, 4.916], [8.212, 4.654, 7.506], [0.814, 5.659, 8.711], [7.522, 7.171, 6.209], [6.904, 0.887, 8.743], [5.325, 7.126, 1.148], [8.4, 4.921, 4.475], [8.14, 8.919, 8.526], [3.995, 8.476, 3.161], [9.307, 2.5, 5.727], [2.037, 6.757, 3.554], [5.221, 4.273, 1.175], [4.063, 1.802, 7.631], [0.641, 2.371, 1.279], [9.172, 7.779, 3.947], [7.624, 10.044, 5.733], [0.851, 9.831, 9.444], [6.145, 2.855, 3.37], [4.104, 3.495, 5.338], [1.592, 0.785, 6.44], [1.242, 3.728, 3.939], [4.53, 6.491, 5.552], [2.71, 3.532, 9.511], [7.747, 2.678, 1.005]], "Y": [[2.073, 8.116, 6.598], [1.334, 9.974, 2.957]]}}, "run_times": ["a learned potential's quench at 7 K/ps in LAMMPS, 4 melts to a run, 4 runs (400 to 402 atoms): 4,256 to 4,359 s each on 4 vCPUs (AMD EPYC).", "a learned potential's quench of 6 small cells in LAMMPS (79 atoms): 311 s on 4 vCPUs (AMD EPYC).", "r²SCAN relaxation, 6 runs (76 to 79 atoms): 21 to 129 s each on 16 vCPUs (Intel Xeon).", "r²SCAN single point, 6 runs (76 to 79 atoms): 6 to 16 s each on 16 vCPUs (Intel Xeon).", "HSE06 single point, 6 runs (76 to 79 atoms): 17 to 39 s each on 16 vCPUs (Intel Xeon)."]}